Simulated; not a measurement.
{"material": "Pnma Ni₂Si(100) on Cmce Ta₃I₇(001)", "family": "metals on semiconductors and insulators", "design": {"substrate": "Ta3I7", "film": "Ni2Si", "fit": 1}, "method": "One abrupt interface between two stoichiometric slabs in vacuum, at 0 K, with the film strained to the substrate. Indices are on the axes of each space group's standard setting. Each crystal was relaxed beforehand in r²SCAN+rVV10 in VASP. The learned potential PET-MAD ranked its faces and endings, and with D3 chose the arrangement, and but for magnetic metals and some other magnets set the film's thinning and inner displacements and each slab's far face, which DFT holds as they are. r²SCAN+rVV10 in our DFT code (PAW, 480 eV, dipole correction) relaxed up to 6 Å on each side of the interface, and the same atoms of each slab alone, for up to three pairs of endings. The values are those of the pair with the highest work of separation less the cost of its two cuts, which is the potential's less what the bare slabs gain in DFT. Band edges are those of the unstrained bulk crystals in HSE06, plus any spin–orbit shift from r²SCAN in VASP, lined up by the atoms' potentials in each slab's middle, and followed to the interface along any field there.", "check_against_measurements": {"summary": "The barriers were compared with published measurements on 249 pairs, whatever face was measured and with a pair's two barriers related by its measured gap, and were 0.45 eV off for electrons and 0.53 for holes (root mean square), with the largest misses on wide gaps. Their differences between two substrates under one metal beat predicting none, though for electrons only narrowly without the gaps of over 5 eV, but those between two metals on one substrate didn't: they were 0.44 eV off against 0.38, though 70% of those measured at 0.2 eV or more had the right sign. The works were compared with those of 62 pairs, mostly from liquid drops on ceramics or glass and then raised by 28% (the median by which the solid metals' calculated surface energies exceed their liquids' measured surface tensions), and were 0.76 J/m² too high on average, most of all on nitrides, SiC and diamond, and their differences were worse than predicting none (1.04 against 0.54 J/m²). The dipole is unchecked. Where two metals' barriers were calculated to differ by 0.65 eV or more, the measured difference was typically a third of that, so a ranking of metals is the calculation's, and may not hold in real contacts. The 25 electron barriers that were calculated at 0.6 eV or less, with 1.5 eV or more for holes, were 0.5 eV too low on average. About a fifth of the library was added after this comparison: most of its magnets, ordered alloys and semimetals, every crystal of over 24 atoms, and those with Pr, Nd or a noble gas. Eleven electron barriers with those metals, seven of them Cr's, were then 0.77 eV off, or 0.43 without Cr on BN, which was 2.2 eV too low. Three more were stopped unfinished.", "properties": {"electron barrier": {"bar": "missed, with an error in a change of substrate of 0.63 eV, against a bar of 0.40 and 1.31 for predicting no change", "least_change_taken_as_resolved": "0.65 eV"}, "hole barrier": {"bar": "missed, with an error in a change of substrate of 0.80 eV, against a bar of 0.40 and 1.71 for predicting no change", "least_change_taken_as_resolved": "0.8 eV"}}, "failed": {"a barrier's change between two metals on one substrate": "an error of 0.44 eV, against a bar of 0.40 and 0.38 for predicting no change", "work of separation": "an error in a change of 1.04 J/m², against a bar of 0.45 and 0.54 for predicting no change"}}, "known_limit": "Against measurements of liquid metals on crystals with a gap, this method's works of separation did worse than predicting no change. They are those of ideal, clean faces, and can be many times the measured ones, above all on diamond, SiC and nitrides.", "warnings": ["Only those faces of Ta₃I₇ that have small cells were tried, so it may have one of lower energy.", "Nothing tests how far the two crystals would react in time, or whether this interface could be grown. Other faces, endings or oxygen contents can give very different values."], "caution": "Some of these results are doubtful; see the notes after them.", "substrate": {"formula": "Ta3I7", "space_group": "Cmce", "lattice_lengths_A": [15.132, 14.595, 12.597], "face": "(001)", "cells_in_the_ending": 1, "outer_planes_before_relaxing": "I₂, I₂ at 0.3 Å, Ta₂ at 2.0 Å, Ta at 2.4 Å (the cut goes through a plane of I₅, and leaves it partly filled, with I₂)", "on_the_relaxed_bare_face": "each element's outermost atom lies at a depth of 0.0 Å for I and 2.0 Å for Ta", "hse06_gap_eV": 1.24, "r2scan_rvv10_gap_without_spin_orbit_coupling_eV": 0.93, "spin_orbit_coupling_included": true, "bare_ionisation_energy_eV": 5.57, "bare_electron_affinity_eV": 4.32}, "film": {"formula": "Ni2Si", "space_group": "Pnma", "lattice_lengths_A": [4.913, 3.698, 6.996], "face": "(100)", "cells_in_the_ending": 1, "outer_planes_before_relaxing": "Ni, Ni at 0.4 Å, NiSi at 1.1 Å, NiSi at 1.7 Å", "on_the_relaxed_bare_face": "each element's outermost atom lies at a depth of 0.0 Å for Ni and 0.8 Å for Si", "note": "The lattice lengths are the unstrained crystal's, and the bare levels the strained film's.", "bare_work_function_eV": 4.48}, "fit": "4 cells of Ni₂Si(100) on 1 of Ta₃I₇(001), with [021] along [1-10], in 110.4 Å² and 200 atoms; the film is strained by +4.3% and +2.3% in the plane and −2.8% along its normal", "values": {"electron_barrier_eV": 0.44, "hole_barrier_eV": 0.81, "work_of_separation_J_per_m2": 0.64, "shortest_distance_across_A": 2.45, "interface_dipole_eV": -0.28}, "standard_errors": {"work_of_separation_J_per_m2": 0.07, "electron_barrier_eV": 0.01, "hole_barrier_eV": 0.01, "interface_dipole_eV": 0.13, "shortest_distance_across_A": 0.07}, "definitions": {"electron_barrier_eV": "The substrate's conduction edge less the Fermi level.", "hole_barrier_eV": "The Fermi level less the substrate's valence edge.", "work_of_separation_J_per_m2": "The energy to part the interface into two relaxed slabs, with the film still strained.", "shortest_distance_across_A": "The shortest distance between an atom of the substrate and one of the film.", "interface_dipole_eV": "How far joining raises the film's levels against the substrate's, from where a common vacuum level puts them.", "standard_errors": "Rough allowances for tied endings, a field in a slab, charge in r²SCAN's bands or a semimetal's gap on the k-mesh. They aren't statistical, and leave out the method's own error."}, "search": ["the learned potential PET-MAD, with D3's dispersion, relaxed 96 placings of 3 pairs of endings, and has a work of separation of 0.75 J/m² for this one", "Ta₃I₇ ends, before relaxing and in one cell of its face, in I₂, I₂ at 0.3 Å, Ta₂ at 2.0 Å, Ta at 2.4 Å (the cut goes through a plane of I₅, and leaves it partly filled, with I₂)", "Ni₂Si ends, before relaxing and in one cell of its face, in Ni, Ni at 0.4 Å, NiSi at 1.1 Å, NiSi at 1.7 Å"], "other_endings": ["in the same DFT with Ni₂Si ending in Ni, NiSi at 0.7 Å, NiSi at 1.3 Å, Ni at 2.0 Å, which ranks 0.03 J/m² behind: electron barrier 0.41 eV, hole barrier 0.83 eV, dipole −0.01 eV and work of separation 0.51 J/m², with a bare work function of 4.73 eV for Ni₂Si and Ni–I nearest across (its joined cell's furthest atom, of Si, moved 0.44 Å)", "in the same DFT with Ni₂Si ending in NiSi, NiSi at 0.7 Å, Ni at 1.4 Å, Ni at 1.8 Å, which ranks 0.22 J/m² behind: electron barrier 0.39 eV, hole barrier 0.85 eV, dipole −0.14 eV and work of separation 0.42 J/m², with a bare work function of 4.57 eV for Ni₂Si and Ni–I nearest across (its joined cell's furthest atom, of Ni, moved 0.29 Å)", "another pair of endings ties with the first, in this ranking or in the potential's alone, so its values could have come first"], "bonding": "shortest distance across 2.45 Å (Ni–I, the film's atom first); contacts within 1.17 times their covalent radii and 0.7 Å of both atoms' shortest: Ni–I 4.5 per nm² at 2.45–2.59 Å", "structure": {"cell_A": [[10.512, 0.0, 0.0], [0.38, 10.505, 0.0], [0.0, 0.0, 51.84]], "symbols": "I I I I Ta Ta Ta I I I I I I Ta Ta Ta I I I I I I I I Ta Ta Ta I I I I I I Ta Ta Ta I I I I I I I I Ta Ta Ta I I I I I I Ta Ta Ta I I I I I I I I Ta Ta Ta I I I I I I Ta Ta Ta I I I I Ni Si Si Ni Ni Ni Ni Si Si Ni Ni Ni Ni Si Si Ni Ni Ni Ni Si Si Ni Ni Ni Ni Si Si Ni Ni Ni Ni Si Si Ni Ni Ni Ni Si Si Ni Ni Ni Ni Si Si Ni Ni Ni Ni Si Si Ni Ni Ni Ni Si Si Ni Ni Ni Ni Si Si Ni Ni Ni Ni Si Si Ni Ni Ni Ni Si Si Ni Ni Ni Ni Si Si Ni Ni Ni Ni Si Si Ni Ni Ni Ni Si Si Ni Ni Ni Ni Si Si Ni Ni Ni Ni Si Si Ni Ni Ni Ni Si Si Ni Ni Ni Ni Si Si Ni Ni Ni", "substrate_atoms": 80, "positions_from_the_learned_potential_A": [[1.86, 9.15, 6.66], [9.62, 6.6, 6.85], [0.45, 2.34, 6.99], [8.55, 10.26, 6.99], [10.33, 8.82, 8.65], [1.57, 0.48, 8.75], [9.44, 1.11, 9.09], [1.39, 6.82, 9.85], [4.07, 9.45, 9.76], [8.09, 7.81, 10.01], [2.85, 2.67, 9.95], [9.53, 3.7, 10.2], [6.85, 1.13, 10.22], [1.44, 9.4, 10.93], [0.56, 1.66, 11.35], [9.22, 9.99, 11.34], [4.08, 6.67, 12.97], [10.53, 8.2, 13.04], [2.31, 0.28, 13.04], [1.29, 4.11, 13.17], [6.74, 9.36, 13.17], [5.09, 2.95, 13.29], [7.76, 5.53, 13.29], [9.14, 1.42, 13.37], [6.01, 6.9, 14.99], [3.78, 4.75, 14.99], [6.51, 4.15, 15.4], [4.47, 8.95, 16.14], [1.78, 6.36, 16.14], [8.25, 7.95, 16.32], [2.65, 2.55, 16.32], [6.42, 1.55, 16.49], [9.11, 4.14, 16.49], [4.38, 6.36, 17.24], [4.88, 3.61, 17.64], [7.11, 5.76, 17.64], [1.75, 9.08, 19.26], [5.81, 7.55, 19.34], [3.13, 4.98, 19.34], [9.6, 6.4, 19.47], [4.15, 1.14, 19.47], [0.36, 2.3, 19.59], [8.58, 10.23, 19.59], [6.82, 3.83, 19.67], [10.33, 8.86, 21.29], [1.66, 0.51, 21.29], [9.45, 1.1, 21.7], [1.36, 6.81, 22.44], [4.04, 9.39, 22.44], [8.09, 7.8, 22.61], [2.8, 2.7, 22.61], [9.53, 3.7, 22.79], [6.85, 1.11, 22.79], [1.44, 9.4, 23.53], [0.57, 1.64, 23.94], [9.23, 10.0, 23.94], [4.08, 6.67, 25.56], [10.53, 8.2, 25.64], [2.31, 0.28, 25.64], [1.29, 4.11, 25.76], [6.74, 9.36, 25.76], [5.09, 2.95, 25.89], [7.76, 5.53, 25.89], [9.14, 1.42, 25.97], [6.03, 6.92, 27.56], [3.76, 4.76, 27.59], [6.49, 4.15, 28.0], [4.47, 8.99, 28.71], [1.77, 6.41, 28.73], [8.34, 7.93, 28.95], [2.61, 2.58, 28.96], [6.38, 1.55, 29.18], [9.13, 4.16, 29.15], [4.41, 6.37, 29.77], [4.87, 3.67, 30.23], [7.03, 5.74, 30.13], [6.02, 7.73, 31.86], [3.03, 5.07, 31.94], [3.79, 1.19, 32.23], [6.99, 3.82, 32.18], [2.46, 0.8, 45.18], [4.44, 9.64, 45.1], [8.44, 8.22, 44.74], [6.75, 9.97, 44.62], [4.68, 1.22, 44.16], [6.5, 7.5, 43.7], [4.83, 9.24, 42.9], [2.79, 0.45, 42.92], [7.08, 9.63, 42.41], [8.72, 7.93, 42.35], [4.99, 0.89, 41.71], [6.17, 7.85, 41.24], [2.47, 0.8, 40.66], [4.49, 9.59, 40.54], [8.39, 8.27, 40.07], [6.74, 9.99, 39.95], [4.64, 1.3, 39.34], [6.57, 7.43, 38.9], [4.79, 9.3, 38.27], [2.74, 0.48, 38.34], [7.06, 9.69, 37.7], [8.69, 7.97, 37.52], [5.13, 0.92, 36.96], [6.16, 7.87, 36.6], [2.67, 0.61, 36.17], [4.59, 9.51, 35.46], [8.4, 8.24, 35.17], [6.82, 9.99, 35.34], [4.57, 1.23, 34.65], [6.32, 7.62, 34.32], [5.18, 3.43, 45.18], [6.79, 1.76, 45.1], [0.27, 0.35, 44.74], [9.1, 2.09, 44.62], [7.4, 3.85, 44.16], [9.23, 10.13, 43.7], [7.17, 1.36, 42.9], [5.52, 3.08, 42.92], [9.42, 1.75, 42.41], [0.55, 0.05, 42.35], [7.72, 3.52, 41.71], [8.89, 10.48, 41.24], [5.19, 3.42, 40.66], [6.84, 1.71, 40.54], [0.22, 0.39, 40.07], [9.08, 2.11, 39.95], [7.34, 3.94, 39.34], [9.31, 10.03, 38.9], [7.2, 1.4, 38.31], [5.53, 3.1, 38.16], [9.44, 1.8, 37.67], [0.53, 0.06, 37.55], [7.74, 3.53, 36.96], [8.93, 10.46, 36.6], [5.17, 3.4, 35.93], [6.8, 1.74, 35.4], [0.3, 0.4, 35.21], [9.07, 2.1, 35.38], [7.28, 3.95, 34.68], [9.17, 10.25, 34.35], [7.9, 6.05, 45.18], [9.51, 4.39, 45.1], [2.99, 2.97, 44.74], [1.31, 4.71, 44.62], [10.12, 6.48, 44.16], [1.06, 2.25, 43.7], [9.9, 3.99, 42.9], [8.24, 5.7, 42.92], [1.63, 4.38, 42.41], [3.28, 2.68, 42.35], [10.44, 6.14, 41.71], [0.73, 2.6, 41.24], [7.91, 6.05, 40.66], [9.56, 4.33, 40.54], [2.94, 3.02, 40.07], [1.3, 4.74, 39.95], [10.03, 6.56, 39.35], [1.1, 2.19, 38.84], [9.88, 4.01, 38.28], [8.23, 5.73, 38.13], [1.6, 4.35, 37.68], [3.28, 2.68, 37.61], [10.46, 6.12, 37.01], [0.87, 2.44, 36.34], [7.84, 6.09, 35.9], [9.48, 4.4, 35.51], [2.96, 3.04, 35.34], [1.26, 4.75, 35.41], [10.01, 6.57, 34.75], [1.97, 1.48, 34.07], [10.63, 8.68, 45.18], [1.72, 7.01, 45.1], [5.71, 5.6, 44.74], [4.03, 7.34, 44.62], [2.33, 9.1, 44.16], [3.78, 4.88, 43.7], [2.11, 6.61, 42.9], [0.45, 8.33, 42.92], [4.36, 7.01, 42.41], [6.0, 5.3, 42.35], [2.65, 8.77, 41.71], [3.45, 5.23, 41.24], [10.63, 8.67, 40.66], [1.77, 6.96, 40.54], [5.66, 5.64, 40.07], [4.02, 7.36, 39.95], [2.23, 9.14, 39.35], [3.87, 4.79, 38.91], [2.08, 6.59, 38.32], [0.43, 8.32, 38.12], [4.31, 7.04, 37.71], [5.97, 5.34, 37.56], [2.63, 8.64, 37.0], [3.47, 5.19, 36.62], [10.64, 8.7, 35.87], [1.72, 7.01, 35.39], [5.65, 5.62, 35.24], [3.98, 7.32, 35.37], [2.32, 9.27, 34.74], [3.61, 5.0, 34.34]], "relaxed_positions_A": [[1.86, 9.15, 6.66], [9.62, 6.6, 6.85], [0.45, 2.34, 6.99], [8.55, 10.26, 6.99], [10.33, 8.82, 8.65], [1.57, 0.48, 8.75], [9.44, 1.11, 9.09], [1.39, 6.82, 9.85], [4.07, 9.45, 9.76], [8.09, 7.81, 10.01], [2.85, 2.67, 9.95], [9.53, 3.7, 10.2], [6.85, 1.13, 10.22], [1.44, 9.4, 10.93], [0.56, 1.66, 11.35], [9.22, 9.99, 11.34], [4.08, 6.67, 12.97], [10.53, 8.2, 13.04], [2.31, 0.28, 13.04], [1.29, 4.11, 13.17], [6.74, 9.36, 13.17], [5.09, 2.95, 13.29], [7.76, 5.53, 13.29], [9.14, 1.42, 13.37], [6.01, 6.9, 14.99], [3.78, 4.75, 14.99], [6.51, 4.15, 15.4], [4.47, 8.95, 16.14], [1.78, 6.36, 16.14], [8.25, 7.95, 16.32], [2.65, 2.55, 16.32], [6.42, 1.55, 16.49], [9.11, 4.14, 16.49], [4.38, 6.36, 17.24], [4.88, 3.61, 17.64], [7.11, 5.76, 17.64], [1.75, 9.08, 19.26], [5.81, 7.55, 19.34], [3.13, 4.98, 19.34], [9.6, 6.4, 19.47], [4.15, 1.14, 19.47], [0.36, 2.3, 19.59], [8.58, 10.23, 19.59], [6.82, 3.83, 19.67], [10.33, 8.86, 21.29], [1.66, 0.51, 21.29], [9.45, 1.1, 21.7], [1.36, 6.81, 22.44], [4.04, 9.39, 22.44], [8.09, 7.8, 22.61], [2.8, 2.7, 22.61], [9.53, 3.7, 22.79], [6.85, 1.11, 22.79], [1.44, 9.4, 23.53], [0.57, 1.64, 23.94], [9.23, 10.0, 23.94], [4.08, 6.67, 25.56], [10.53, 8.2, 25.64], [2.31, 0.28, 25.64], [1.29, 4.11, 25.76], [6.74, 9.36, 25.76], [5.09, 2.95, 25.89], [7.76, 5.53, 25.89], [9.14, 1.42, 25.97], [6.03, 6.93, 27.57], [3.75, 4.75, 27.58], [6.47, 4.16, 28.0], [4.48, 8.99, 28.73], [1.76, 6.4, 28.73], [8.33, 7.92, 28.96], [2.62, 2.58, 28.97], [6.38, 1.55, 29.16], [9.13, 4.16, 29.12], [4.43, 6.34, 29.74], [4.87, 3.67, 30.26], [7.05, 5.74, 30.18], [6.0, 7.74, 31.88], [3.05, 5.06, 31.94], [3.78, 1.21, 32.26], [7.01, 3.76, 32.19], [2.46, 0.81, 45.2], [4.45, 9.64, 45.11], [8.44, 8.23, 44.76], [6.76, 9.97, 44.63], [4.68, 1.23, 44.17], [6.51, 7.51, 43.71], [4.84, 9.24, 42.92], [2.8, 0.46, 42.94], [7.08, 9.64, 42.43], [8.73, 7.94, 42.36], [5.0, 0.9, 41.73], [6.18, 7.86, 41.26], [2.47, 0.8, 40.67], [4.5, 9.59, 40.55], [8.39, 8.28, 40.09], [6.75, 9.99, 39.97], [4.62, 1.33, 39.36], [6.61, 7.41, 38.89], [4.8, 9.3, 38.31], [2.76, 0.47, 38.3], [7.06, 9.7, 37.72], [8.69, 7.98, 37.48], [5.13, 0.91, 36.97], [6.15, 7.88, 36.6], [2.68, 0.6, 36.14], [4.61, 9.5, 35.42], [8.4, 8.25, 35.12], [6.82, 10.0, 35.38], [4.56, 1.28, 34.67], [6.27, 7.69, 34.32], [5.19, 3.43, 45.2], [6.79, 1.76, 45.11], [0.28, 0.35, 44.76], [9.1, 2.09, 44.63], [7.41, 3.86, 44.17], [9.23, 10.14, 43.71], [7.18, 1.36, 42.92], [5.52, 3.08, 42.94], [9.43, 1.76, 42.43], [0.56, 0.06, 42.36], [7.72, 3.52, 41.73], [8.9, 10.48, 41.26], [5.2, 3.43, 40.67], [6.84, 1.71, 40.55], [0.22, 0.4, 40.09], [9.09, 2.12, 39.97], [7.32, 3.98, 39.35], [9.33, 10.01, 38.9], [7.2, 1.41, 38.34], [5.55, 3.09, 38.14], [9.45, 1.82, 37.68], [0.54, 0.06, 37.54], [7.75, 3.52, 36.97], [8.92, 10.51, 36.61], [5.18, 3.42, 35.93], [6.84, 1.75, 35.39], [0.29, 0.4, 35.2], [9.11, 2.14, 35.39], [7.27, 3.96, 34.68], [9.13, 10.3, 34.35], [7.91, 6.06, 45.2], [9.52, 4.39, 45.11], [3.0, 2.98, 44.76], [1.32, 4.72, 44.63], [10.13, 6.48, 44.17], [1.07, 2.26, 43.71], [9.9, 3.99, 42.92], [8.25, 5.71, 42.94], [1.64, 4.39, 42.43], [3.28, 2.68, 42.36], [10.45, 6.15, 41.73], [0.73, 2.61, 41.26], [7.92, 6.05, 40.67], [9.56, 4.34, 40.55], [2.95, 3.02, 40.09], [1.3, 4.74, 39.97], [10.01, 6.61, 39.36], [1.12, 2.18, 38.84], [9.88, 4.01, 38.31], [8.25, 5.73, 38.09], [1.59, 4.37, 37.69], [3.28, 2.68, 37.6], [10.49, 6.09, 37.02], [0.91, 2.42, 36.34], [7.83, 6.1, 35.89], [9.46, 4.43, 35.48], [2.99, 3.06, 35.32], [1.25, 4.73, 35.41], [10.0, 6.59, 34.77], [1.95, 1.52, 34.07], [10.63, 8.69, 45.2], [1.73, 7.02, 45.11], [5.72, 5.6, 44.76], [4.04, 7.35, 44.63], [2.34, 9.11, 44.17], [3.79, 4.88, 43.71], [2.11, 6.62, 42.92], [0.46, 8.34, 42.94], [4.36, 7.01, 42.43], [6.0, 5.31, 42.36], [2.66, 8.78, 41.73], [3.46, 5.23, 41.26], [10.64, 8.68, 40.67], [1.78, 6.97, 40.55], [5.67, 5.65, 40.09], [4.02, 7.37, 39.97], [2.2, 9.18, 39.37], [3.89, 4.78, 38.91], [2.08, 6.6, 38.35], [0.45, 8.31, 38.07], [4.31, 7.05, 37.72], [5.97, 5.35, 37.55], [2.64, 8.66, 37.01], [3.46, 5.2, 36.62], [10.63, 8.71, 35.85], [1.72, 7.0, 35.34], [5.64, 5.64, 35.22], [3.98, 7.33, 35.42], [2.31, 9.28, 34.74], [3.55, 5.08, 34.34]], "largest_force_eV_per_A": 0.064}, "notes_on_the_results": {"warnings": ["Ta₃I₇'s bare levels, and so the dipole, are those of its partly filled plane, and may be far from a real surface's. So may the line-up, where the crystals hardly bond."]}, "run_times": ["structure search with the learned potential PET-MAD and D3 (200 atoms): 620 s on 16 vCPUs (AMD EPYC).", "r²SCAN+rVV10 potentials and edges of a bulk crystal in our DFT code (40 atoms): 30 s on 16 vCPUs (Intel Xeon).", "HSE06 band edges of a bulk crystal in our DFT code (40 atoms): 36 s on 60 vCPUs (AMD EPYC).", "r²SCAN+rVV10 relaxation of a slab in our DFT code, 7 runs (80 to 200 atoms): 155 to 1,911 s each on 16 vCPUs (AMD EPYC, Intel Xeon).", "r²SCAN+rVV10 single point of a slab in our DFT code, 3 runs (200 atoms): 620 to 704 s each on 60 vCPUs (AMD EPYC, Intel Xeon).", "r²SCAN+rVV10 single point of a slab in our DFT code, 4 runs (80 to 120 atoms): 233 to 727 s each on 16 vCPUs (AMD EPYC, Intel Xeon)."]}